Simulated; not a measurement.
{"series": "Wet etching by HF₂⁻ with NH₄⁺, with 3 further water molecules: M(OH)₂(H₂O)–NHM(OH)₂(H₂O)", "what_changes": "the element M", "about": "These values are gathered from the members' own records, and the series may have further members that aren't given here. A pair of members is compared in the methods that have both. The methods disagree on it if two put it in opposite orders, each by more than any stated margin, and it's otherwise too close to tell if one is within that margin. Signs are counted likewise. A percentage is null where the mean size is within the margin. Agreement between methods doesn't show that they're right.", "quantities": [{"quantity": "the free-energy barrier at 25 °C, in kJ/mol, as the largest rise from the separate reactants, their complex or an intermediate", "methods_and_checks": ["Each cluster is a free molecule, whose name gives the bond that breaks after a dash, or as atoms 1 and 2 of its SMILES, and one step's rate isn't a film's etch rate. The functionals' values are def2-TZVPD single points by PySCF 2.15.1, in SMD water unless another continuum is named, on B3LYP-D4's structures, which a learned potential proposed, and with B3LYP-D4's vibrations. Any CCSD(T) is Psi4 1.11's DLPNO, with MP2's correction to the basis limit and ωB97M-V's solvation. The separate reactants are the cluster alone, and the etchant with its waters, each at 1 mol/L but for water, which is pure. Every method's barrier is along the path whose top is the lowest found by ωB97M-V, though it may start from a minimum beside that path, and every method's highest free energy is on that same path, which needn't be the lowest by the other methods. These calculations missed their check against measurements. ωB97M-V's barriers are 13 kJ/mol (17%) off on average for molecules in water, and order 49 of 53 clearly different pairs rightly, but its differences are about as far off as the measured ones are large. Against films' etch rates it's 27 kJ/mol (30%) off for Si, Ge and their compounds, and 44 (54%) too low for metals' oxides. It orders only 24 of 35 clear pairs of films rightly, and wrongly makes nitride faster than silica in dilute HF, and Ge slower than Si in H₂O₂.", "A metal starts with at most four neighbours here, fewer than it has in many solids, and so may react far more easily than its film. Its levels include its uptake of water, which is taken to be fast, so they aren't like for like with a nonmetal's. It can take up only the case's own few waters, which it shares with any second metal, so it may still have too few.", "The etchant's parts start together, and the cost of bringing them together from a dilute bath is left out."], "members": [{"member": "Al(OH)₂(H₂O)–NHAl(OH)₂(H₂O)", "note": "Binding first. Its zero leaves out the coming together of HF₂⁻ and NH₄⁺ from a dilute bath, whose free energy is +11 kJ/mol by ωB97M-V at 1 mol/L, from three waters round each. The cluster's form has NH₂(Al)(Al) and OH(Al) in place of the named form's NH(Al)(Al) and OH₂(Al), since none was found that is clearly lower by ωB97M-V.", "ωB97M-V": 43.8, "PBE0-D3(BJ)": 52.0, "r²SCAN-D4": 43.0, "LC-ωPBE-D3(BJ)": 50.0, "ωB97M-V in C-PCM": 38.0}, {"member": "Ga(OH)₂(H₂O)–NHGa(OH)₂(H₂O)", "note": "Binding first. Its zero leaves out the coming together of HF₂⁻ and NH₄⁺ from a dilute bath, whose free energy is +11 kJ/mol by ωB97M-V at 1 mol/L, from three waters round each. The cluster's form has NH₂(Ga)(Ga) and OH(Ga) in place of the named form's NH(Ga)(Ga) and OH₂(Ga), since none was found that is clearly lower by ωB97M-V.", "ωB97M-V": 68.8, "PBE0-D3(BJ)": 53.4, "r²SCAN-D4": 66.3, "LC-ωPBE-D3(BJ)": 61.5, "ωB97M-V in C-PCM": 57.0}], "agreement": {"margin": 4.0, "all methods": {"on_each_member's_sign": {"agree": 2, "disagree": 0}, "on_each_pair's_order": {"agree": 0, "disagree": 0, "too_close_to_tell": 1}}, "PBE0-D3(BJ) against ωB97M-V": {"on_each_member's_sign": {"agree": 2, "disagree": 0}, "on_each_pair's_order": {"agree": 0, "disagree": 0, "too_close_to_tell": 1}, "mean_difference": -3.6, "mean_absolute_difference_as_percent_of_the_mean_size": 21.0, "mean_absolute_difference_in_changes_between_members_as_percent_of_their_mean_size": 94.4}, "r²SCAN-D4 against ωB97M-V": {"on_each_member's_sign": {"agree": 2, "disagree": 0}, "on_each_pair's_order": {"agree": 1, "disagree": 0}, "mean_difference": -1.65, "mean_absolute_difference_as_percent_of_the_mean_size": 2.9, "mean_absolute_difference_in_changes_between_members_as_percent_of_their_mean_size": 6.8}, "LC-ωPBE-D3(BJ) against ωB97M-V": {"on_each_member's_sign": {"agree": 2, "disagree": 0}, "on_each_pair's_order": {"agree": 1, "disagree": 0}, "mean_difference": -0.55, "mean_absolute_difference_as_percent_of_the_mean_size": 12.0, "mean_absolute_difference_in_changes_between_members_as_percent_of_their_mean_size": 54.0}, "ωB97M-V in C-PCM against ωB97M-V": {"on_each_member's_sign": {"agree": 2, "disagree": 0}, "on_each_pair's_order": {"agree": 1, "disagree": 0}, "mean_difference": -8.8, "mean_absolute_difference_as_percent_of_the_mean_size": 15.6, "mean_absolute_difference_in_changes_between_members_as_percent_of_their_mean_size": 24.0}}}, {"quantity": "the path's highest free energy above the separate reactants at 25 °C, in kJ/mol", "methods_and_checks": ["Each cluster is a free molecule, whose name gives the bond that breaks after a dash, or as atoms 1 and 2 of its SMILES, and one step's rate isn't a film's etch rate. The functionals' values are def2-TZVPD single points by PySCF 2.15.1, in SMD water unless another continuum is named, on B3LYP-D4's structures, which a learned potential proposed, and with B3LYP-D4's vibrations. Any CCSD(T) is Psi4 1.11's DLPNO, with MP2's correction to the basis limit and ωB97M-V's solvation. The separate reactants are the cluster alone, and the etchant with its waters, each at 1 mol/L but for water, which is pure. Every method's barrier is along the path whose top is the lowest found by ωB97M-V, though it may start from a minimum beside that path, and every method's highest free energy is on that same path, which needn't be the lowest by the other methods. These calculations missed their check against measurements. ωB97M-V's barriers are 13 kJ/mol (17%) off on average for molecules in water, and order 49 of 53 clearly different pairs rightly, but its differences are about as far off as the measured ones are large. Against films' etch rates it's 27 kJ/mol (30%) off for Si, Ge and their compounds, and 44 (54%) too low for metals' oxides. It orders only 24 of 35 clear pairs of films rightly, and wrongly makes nitride faster than silica in dilute HF, and Ge slower than Si in H₂O₂.", "A metal starts with at most four neighbours here, fewer than it has in many solids, and so may react far more easily than its film. Its levels include its uptake of water, which is taken to be fast, so they aren't like for like with a nonmetal's. It can take up only the case's own few waters, which it shares with any second metal, so it may still have too few.", "The etchant's parts start together, and the cost of bringing them together from a dilute bath is left out."], "members": [{"member": "Al(OH)₂(H₂O)–NHAl(OH)₂(H₂O)", "ωB97M-V": -3.2, "PBE0-D3(BJ)": 6.9, "r²SCAN-D4": -12.4, "LC-ωPBE-D3(BJ)": 1.0, "ωB97M-V in C-PCM": -5.8}, {"member": "Ga(OH)₂(H₂O)–NHGa(OH)₂(H₂O)", "ωB97M-V": 14.1, "PBE0-D3(BJ)": 12.5, "r²SCAN-D4": 8.0, "LC-ωPBE-D3(BJ)": 21.2, "ωB97M-V in C-PCM": 0.1}], "agreement": {"margin": 4.0, "all methods": {"on_each_member's_sign": {"agree": 0, "disagree": 1, "too_close_to_tell": 1}, "on_each_pair's_order": {"agree": 1, "disagree": 0}}, "PBE0-D3(BJ) against ωB97M-V": {"on_each_member's_sign": {"agree": 1, "disagree": 0, "too_close_to_tell": 1}, "on_each_pair's_order": {"agree": 1, "disagree": 0}, "mean_difference": 4.25, "mean_absolute_difference_as_percent_of_the_mean_size": 67.6, "mean_absolute_difference_in_changes_between_members_as_percent_of_their_mean_size": 67.6}, "r²SCAN-D4 against ωB97M-V": {"on_each_member's_sign": {"agree": 1, "disagree": 0, "too_close_to_tell": 1}, "on_each_pair's_order": {"agree": 1, "disagree": 0}, "mean_difference": -7.65, "mean_absolute_difference_as_percent_of_the_mean_size": 88.4, "mean_absolute_difference_in_changes_between_members_as_percent_of_their_mean_size": 17.9}, "LC-ωPBE-D3(BJ) against ωB97M-V": {"on_each_member's_sign": {"agree": 1, "disagree": 0, "too_close_to_tell": 1}, "on_each_pair's_order": {"agree": 1, "disagree": 0}, "mean_difference": 5.65, "mean_absolute_difference_as_percent_of_the_mean_size": 65.3, "mean_absolute_difference_in_changes_between_members_as_percent_of_their_mean_size": 16.8}, "ωB97M-V in C-PCM against ωB97M-V": {"on_each_member's_sign": {"agree": 0, "disagree": 0, "too_close_to_tell": 2}, "on_each_pair's_order": {"agree": 1, "disagree": 0}, "mean_difference": -8.3, "mean_absolute_difference_as_percent_of_the_mean_size": 96.0, "mean_absolute_difference_in_changes_between_members_as_percent_of_their_mean_size": 65.9}}}]}